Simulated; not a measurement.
{"formula": "FrAsTeO6", "space_group": "P312", "property": "effective masses", "method": {"name": "r²SCAN without spin–orbit coupling or phonons, as the bare bands' conductivity masses, averaged over each edge's carriers at 300 K", "program": "The DFT code and BoltzTraP2 26.3.1", "known_error": "In our tests against HSE06 with spin–orbit coupling, r²SCAN's mean masses were 8% off for the electrons of 12 semiconductors and 13% off for the holes of nine, which were mostly too light."}, "notes": ["A carrier's mass is the harmonic mean over directions.", "The distance to the next band is the least at one k-point, among the states within 0.1 eV of the edge.", "Spin–orbit coupling on its heavy atoms can change the masses markedly.", "Coordinates of k are in the reciprocal axes of the conventional cell.", "The remaining notes are on the crystal's structure and ground state.", "Nearly all the compounds of Fr from which the hull is built are copies of like elements' compounds, so a missing competing phase is likelier than usual.", "The gap in r²SCAN is typically 20 to 30% too narrow, by our tests."], "values": {"electron_mass_mₑ": 0.49, "electron_masses_by_direction_mₑ": {"in the ab plane": 0.42, "along c": 0.71}, "electron_density_of_states_mass_mₑ": 0.49, "effective_density_of_conduction_states_at_300_K_per_cm3": 8.5e+18, "conduction_bottom_at": "Γ", "distance_to_the_next_conduction_band_eV": 2.23, "hole_mass_mₑ": 2.8, "hole_masses_by_direction_mₑ": {"in the ab plane": 3.2, "along c": 2.3}, "hole_density_of_states_mass_mₑ": 3.8, "effective_density_of_valence_states_at_300_K_per_cm3": 1.9e+20, "valence_top_at": "near k = (0.34, 0.31, 0.32)", "distance_to_the_next_valence_band_eV": 0.06}, "structure": {"cell": {"a": 5.03, "c": 7.059}, "sites": [["Fr", "1a", 0, 0, 0], ["As", "1d", "1/3", "2/3", 0.5], ["Te", "1f", "2/3", "1/3", 0.5], ["O", "6l", 0.0131, 0.3903, 0.6512]], "relaxed_in": "r²SCAN", "starting_structure": "a guess, made by putting other elements into another crystal's structure, with its cell estimated from like compounds, by learned potentials and a fit to DFT's volumes"}, "ground_state": {"method": "r²SCAN", "program": "dft", "energy_above_hull_meV_per_atom": 0, "magnetic_order": "none"}, "run_times": {"this_property": ["r²SCAN single point with band energies, 4 runs (9 atoms, 81 k-points): from 9 s (bands at 40 k-points) to 22 s (bands at 160 k-points) on 4 vCPUs, summing to 55 s.", "r²SCAN single point with band energies, 2 runs (9 atoms, 81 k-points, bands at 320 k-points): 12 to 13 s each on 16 vCPUs (AMD EPYC).", "BoltzTraP2, band interpolation and Boltzmann transport (9 atoms, 5 bands, 210 irreducible k-points): 8 s on 4 vCPUs (AMD EPYC).", "Together these used 11 vCPU-minutes."]}}